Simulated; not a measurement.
{"formula": "AlTa3Te6", "space_group": "Pnma", "property": "orbital make-up of the electronic states", "method": {"name": "r²SCAN+rVV10, with Löwdin's projections of the states", "program": "our DFT code", "known_error": "In our tests on 61 crystals, our DFT code and VASP agreed within 0.05 eV on a centre and 1 point on a share nine times in ten, but another choice of orbitals often changes a share by 10 to 60% of itself, and typically moves a centre by 0.1 eV, or by 0.3 for an early metal's d and 0.7 for a metal's p."}, "notes": ["Our DFT code projects the states on free atoms' orbitals, made orthogonal by Löwdin's method, and our own script averages over energy, so counts and shares are approximate.", "A shell's centre is the mean energy of the middle 80% of its filled states, over all its element's atoms, and its marks are the means around their 10% and 90% points. Its count includes its share of the bonds, so a formally empty shell has one too.", "Energies are from the Fermi level, and states are counted down to −17 eV. A shell may have gaps between its marks, so its centre is a mean and needn't be a level. Weight in a distant band can pull a mark far out, and the centre too.", "Densities of states are of both spins, and are converged to about 5%, except beside narrow peaks and in dips. Those at the Fermi level are averaged over about 0.1 eV, so beside a steep edge they take in its tail.", "The rest of the states lies in shells that aren't named, such as most elements' outer s, or in no orbital, as between the atoms. Most metals' empty p shells aren't projected on, so their neighbours' counts and shares take in part of that weight.", "These states are calculated without spin–orbit coupling, which would split Ta 5d and Te 5p."], "values": {"filled_shells": {"Al 3p": {"electrons_per_atom": 2.2, "centre_eV": null, "lower_mark_eV": null, "upper_mark_eV": -1.0}, "Ta 5d": {"electrons_per_atom": 4.1, "centre_eV": -2.27, "lower_mark_eV": null, "upper_mark_eV": -0.4}, "Te 5s": {"electrons_per_atom": 1.8, "centre_eV": -11.21, "lower_mark_eV": -12.4, "upper_mark_eV": -6.5}, "Te 5p": {"electrons_per_atom": 4.2, "centre_eV": -2.95, "lower_mark_eV": -5.3, "upper_mark_eV": -1.1}}, "states_at_the_fermi_level_per_eV_per_atom": 0.49, "mean_states_per_eV_per_atom_in_ranges_from_the_fermi_level": {"−1.5 to 0 eV": 0.7, "−0.3 to 0 eV": 0.35, "0 to 0.3 eV": 0.47, "0 to 1.5 eV": 0.14}, "shares_at_the_fermi_level_percent": {"Ta 5d": 68, "Te 5p": 24, "Al 3p": 2, "Te 5s": 1, "the rest": 5}, "states_at_the_fermi_level_per_eV_per_atom_of_its_element": {"Al 3p": 0.096, "Ta 5d": 1.12, "Te 5s": 0.009, "Te 5p": 0.19}}, "structure": {"cell": {"a": 6.455, "b": 14.096, "c": 11.683}, "sites": [["Al", "4c", 0.0717, 0.25, 0.0744], ["Ta", "4c", 0.1663, 0.25, 0.8336], ["Ta", "4c", 0.1861, 0.25, 0.5359], ["Ta", "4c", 0.4687, 0.25, 0.1859], ["Te", "8d", 0.1494, 0.6225, 0.4959], ["Te", "8d", 0.1521, 0.6165, 0.1811], ["Te", "8d", 0.2057, 0.6205, 0.844]], "relaxed_in": "r²SCAN+rVV10", "starting_structure": "a guess, made by putting other elements into another crystal's structure, and relaxing or resizing it with learned potentials"}, "ground_state": {"method": "r²SCAN+rVV10", "program": "our DFT code", "energy_above_hull_meV_per_atom": 7, "magnetic_order": "none"}, "notes_on_the_results": {"notes": ["Part of Al 3p lies far down, among the s bands, which pull its lower mark down to −11.9 eV, and can pull its centre too, which comes out at −4.76 eV, so neither is given as a value.", "Part of Ta 5d lies far down, among the s bands, which pull its lower mark down to −6.8 eV, so that isn't given as a value.", "Within 1.5 eV of the Fermi level the density of states, per eV and atom and averaged over about 0.1 eV, is highest (1.13) at the lower end of that range. Unaveraged, it is under 0.002, as in a gap or a very light band, from about +0.77 to +1.37 eV."]}, "run_times": {"this_property": ["Our DFT code, r²SCAN+rVV10 single point with density of states (40 atoms, 54 k-points, 300-point k-mesh for the density of states): 6.7 min on 16 vCPUs (Intel Xeon)."]}}